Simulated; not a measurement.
{"formula": "LiNb3O8", "space_group": "C2/c", "property": "orbital make-up of the electronic states", "method": {"name": "r²SCAN, with Löwdin's projections of the states", "program": "our DFT code", "known_error": "In our tests on 61 crystals, our DFT code and VASP agreed within 0.05 eV on a centre and 1 point on a share nine times in ten, but another choice of orbitals often changes a share by 10 to 60% of itself, and typically moves a centre by 0.1 eV, or by 0.3 for an early metal's d and 0.7 for a metal's p."}, "notes": ["Our DFT code projects the states on free atoms' orbitals, made orthogonal by Löwdin's method, and our own script averages over energy, so counts and shares are approximate.", "A shell's centre is the mean energy of the middle 80% of its filled states, over all its element's atoms, and its marks are the means around their 10% and 90% points. Its count includes its share of the bonds, so a formally empty shell has one too.", "What a shell has below the lowest energy that is counted, as in the 2s bands of N, O and F, is left out, so its count can be short.", "Energies are from the valence-band top, and states are counted down to −12 eV. A shell may have gaps between its marks, so its centre is a mean and needn't be a level. Weight in a distant band can pull a mark far out, and the centre too.", "The shares of the highest filled and the lowest empty state are means over any states that are degenerate with them. Those within 0.3 eV can differ, since a flatter band nearby can outweigh that state.", "The rest of the states lies in shells that aren't named, such as most elements' outer s, or in no orbital, as between the atoms. Most metals' empty p shells aren't projected on, so their neighbours' counts and shares take in part of that weight.", "The remaining notes are on the crystal's structure and ground state.", "In a wide-gap oxide of Ti, V, Nb, Ta, Mo or W, the gap in r²SCAN is typically 0 to 15% below the measured edge of absorption, by our tests."], "structure": {"cell": {"a": 9.47, "b": 11.601, "c": 5.021, "beta": 90.96}, "sites": [["Li", "4e", 0, 0.1607, 0.25], ["Nb", "4e", 0, 0.6622, 0.25], ["Nb", "8f", 0.237, 0.0908, 0.7494], ["O", "8f", 0.1154, 0.197, 0.6016], ["O", "8f", 0.1182, 0.3202, 0.074], ["O", "8f", 0.1311, 0.4363, 0.5779], ["O", "8f", 0.1469, 0.0493, 0.0656]], "relaxed_in": "r²SCAN", "starting_structure": "a guess, made by putting other elements into another crystal's structure, and relaxing or resizing it with learned potentials"}, "values": {"filled_shells": {"Nb 4d": {"electrons_per_atom": 2.5, "centre_eV": -3.44, "lower_mark_eV": -4.8, "upper_mark_eV": -1.4}, "O 2p": {"electrons_per_atom": 4.8, "centre_eV": -2.09, "lower_mark_eV": -4.4, "upper_mark_eV": -0.4}}, "shares_within_0.3_eV_of_the_valence_band_top_percent": {"O 2p": 96, "Nb 4d": 2, "the rest": 2}, "shares_within_0.3_eV_of_the_conduction_band_bottom_percent": {"Nb 4d": 86, "O 2p": 10, "the rest": 3}, "shares_of_the_highest_filled_state_percent": {"O 2p": 99, "the rest": 1}, "shares_of_the_lowest_empty_state_percent": {"Nb 4d": 92, "O 2p": 6, "the rest": 2}}, "ground_state": {"method": "r²SCAN", "program": "our DFT code", "energy_above_hull_meV_per_atom": 0, "magnetic_order": "none"}, "run_times": {"this_property": ["Our DFT code, r²SCAN single point with density of states (24 atoms, 80 k-points, 704-point k-mesh for the density of states): 25 s on 16 vCPUs (AMD EPYC)."]}}